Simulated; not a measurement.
{"property": "nucleation of a metal on a surface: a small cluster, flat against heaped", "metal": "Sn", "atoms": 2, "substrate": "Si(111), with one H on each top Si atom", "series": ["Sn clusters on Si(111), with one H on each top Si atom, by the number of atoms", "Clusters of 2 atoms on Si(111), with one H on each top Si atom, by the metal", "Clusters of 2 Sn atoms, by the substrate"], "slab": "The slab was cut from the bulk crystal, with 3 bilayers and an H-capped back. The lowest bilayer and its H are held. Its cell has 72 atoms.", "method": "Plane-wave PAW DFT, with a dipole correction, a 2×2 k-mesh and 0.03 eV of Gaussian smearing, from which the energies are extrapolated to none. r²SCAN+rVV10 (cutoff 510 eV) chose the structures. PBEsol (510 eV) and rev-vdW-DF2 (510 eV) relaxed those again wherever they give a value, with no wider search. All are on r²SCAN+rVV10's lattice. HSE06+D3(BJ) (510 eV) gives single points on r²SCAN+rVV10's structures. In the DFT code each final energy had a search for lower electronic states with collinear spins, which doesn't try every magnetic order. There is no spin–orbit, zero-point or thermal term, and no vibrations were calculated. The free atom is in each method's lowest state, which needn't be the real atom's.", "search": "The learned potentials PET-MAD-S v1.6.0 and PET-OMat-S v1.0.0 (with D3) and a third one relaxed 350 random, grown and altered starts, and any that split or came within 4.3 Å of its periodic image was dropped. r²SCAN+rVV10 at 450 eV on a 1×1 k-mesh shifted off Γ began to relax 14 of their low structures, and went on with 6, of which 3 had the full settings. A potential also chose some of the relaxations' steps, but every structure here ends on DFT's own forces (at most 0.06 eV/Å, or 0.08 in the other relaxed methods). In PBEsol the lone adatom is a lower one, at another site or spin than the one that is printed, from a separate search for its diffusion in the same cell. The clusters had no such search, so that is left out of the agreement on the binding's sign.", "definitions": "A cluster is heaped if an atom sits on top of others, or stands over 1.2 Å above one and clearly further from the slab, so an upright one counts. Any other is called flat, and can be tilted, puckered or even three-dimensional. Either may be a saddle. One under which a bond of the slab has parted counts apart, as reacted. Reactions, alloying and defects weren't searched for. But for their difference, the energies are of the lower of flat and heaped, and a positive binding is a gain.", "known_errors": "This method missed our own marks against measurements. In r²SCAN+rVV10, dimers' binding on metals had a median error of 47% (0.09 eV; always guessing the measured median gives 34%), too strong in 6 of 14, with the right sign in 10 of 11 changes over 0.1 eV. Lone atoms' binding, nearly all on metals, had a median error of 26% (0.53 eV; always guessing the measured median gives 15%), too strong in 21 of 26, with the right sign in 48 of 62 changes over 0.1 eV. Whether the flat cluster of six is the lower gave the observed wetting in 50 of 59 pairs, and wrongly said 'wets' in 9 and 'does not wet' in 0, while guessing that metals alone are wetted gets 50. No nitride, silica or passivated face was among these. A search of twice the effort from another seed, on 25 random pairs of this sort, ended over 0.1 eV lower for 8 of 129 structures and as much higher for 1 (by at most 1.2 eV, or 11% of that one's binding against free atoms). It found 6 forms that the first hadn't, and missed 3. With a denser mesh (and a metal one layer thicker) or a wider sheet, the binding per atom of 12 clusters of four against free atoms moved by at most 0.09 eV (2%). Heaped less flat moved by at most 0.11 eV (10% of its mean size), but for one case whose new search missed the lowest heap, by 2.0 eV.", "doubts": ["Some of these results are doubtful; see the notes after them."], "energies_eV": {"binding per atom, against lone adatoms": {"r²SCAN+rVV10": 0.78, "PBEsol": 0.8, "rev-vdW-DF2": 0.89, "HSE06+D3(BJ)": 0.79}, "binding of the last atom, against a lone adatom": {"r²SCAN+rVV10": 1.57, "PBEsol": 1.61, "rev-vdW-DF2": 1.77, "HSE06+D3(BJ)": 1.58}, "binding per atom, against free atoms": {"r²SCAN+rVV10": 1.58, "PBEsol": 1.91, "rev-vdW-DF2": 1.67, "HSE06+D3(BJ)": 1.71}}, "agreement_on_the_sign": {"binding per atom, against lone adatoms": "all 3 methods agree"}, "forms_not_found": {"heaped": "Of the heaped structures that r²SCAN+rVV10 followed, 2 became flat."}, "reacted_over_the_lowest_intact_in_r²SCAN+rVV10_eV": -1.02, "structures_in_r²SCAN+rVV10": {"surface_cell_ang": [[11.53, 0.0], [-5.77, 9.99]], "flat": {"shape": "a line", "raised_atoms": 0, "distances_between_neighbours_ang": [2.81], "each_atom's_nearest_in_the_slab_ang": ["H 2.01", "H 1.98"], "heights_over_the_clean_slab's_highest_atom_but_H_ang": [2.74, 2.73], "largest_move_of_a_slab_atom_but_H_ang": 0.13, "atoms'_Hirshfeld_moments_muB": [0.1, -0.1], "moment_of_the_cell_muB": 0.0, "highest_filled_and_lowest_empty_level_on_the_mesh_from_the_vacuum_eV": [-4.65, -3.83], "binding_within_the_cluster_lifted_off_and_frozen_eV": 2.54, "binding_of_that_frozen_cluster_to_the_slab_eV": 0.62, "distance_to_its_periodic_image_ang": 8.7, "atoms_from_its_middle_ang": ["Sn 0.67 1.23 0.00", "Sn -0.67 -1.23 0.00"], "nearest_slab_atoms_ang": ["H 0.47 -2.22 -1.29", "H 2.18 0.92 -1.28", "Si -0.07 -2.04 -2.78", "Si 1.80 1.20 -2.79", "H -2.32 1.42 -1.22"]}, "reacted": {"shape": "a line", "distances_between_neighbours_ang": [2.76], "each_atom's_nearest_in_the_slab_ang": ["H 1.97", "H 1.97, Si 2.79"], "heights_over_the_clean_slab's_highest_atom_but_H_ang": [2.62, 2.59], "slab_bonds_parted": {"H–Si": 1}, "largest_move_of_a_slab_atom_but_H_ang": 0.13, "bader_charge_e": 0.73, "atoms'_Hirshfeld_moments_muB": [0.0, 0.0], "moment_of_the_cell_muB": 0.0, "highest_filled_and_lowest_empty_level_on_the_mesh_from_the_vacuum_eV": [-4.55, -3.46], "distance_to_its_periodic_image_ang": 9.2, "atoms_from_its_middle_ang": ["Sn -1.17 0.72 0.01", "Sn 1.17 -0.72 -0.01"], "nearest_slab_atoms_ang": ["H 0.71 1.15 0.40", "Si 0.17 0.10 -2.48", "H -3.83 0.08 -1.13", "H 2.03 -3.35 -1.14", "H -1.83 3.61 -1.13", "H 4.07 0.19 -1.12", "Si -1.77 1.23 -3.28"]}}, "states_in_HSE06+D3(BJ)": {"flat": {"moment_of_the_cell_muB": 0.0, "highest_filled_and_lowest_empty_level_on_the_mesh_from_the_vacuum_eV": [-4.69, -3.64]}, "clean slab": {"band_edges_from_the_vacuum_on_a_3x3_mesh_through_Gamma_eV": [-5.15, -3.44]}}, "lone_adatom": {"binding_against_the_free_atom_eV": {"r²SCAN+rVV10": 0.8, "PBEsol": 1.11, "rev-vdW-DF2": 0.79, "HSE06+D3(BJ)": 0.92}, "in_r²SCAN+rVV10": {"each_atom's_nearest_in_the_slab_ang": ["H 2.00"], "heights_over_the_clean_slab's_highest_atom_but_H_ang": [2.61], "largest_move_of_a_slab_atom_but_H_ang": 0.07, "bader_charge_e": 0.21, "atoms'_Hirshfeld_moments_muB": [1.3], "moment_of_the_cell_muB": 2.0, "highest_filled_and_lowest_empty_level_on_the_mesh_from_the_vacuum_eV": [-4.42, -3.67]}}, "free_atom's_unpaired_electrons": {"r²SCAN+rVV10": 2.0, "PBEsol": 2.0, "rev-vdW-DF2": 2.0, "HSE06+D3(BJ)": 2.0}, "clean_slab_in_r²SCAN+rVV10": {"band_edges_from_the_vacuum_on_a_3x3_mesh_through_Gamma_eV": [-4.92, -3.63]}, "notes_on_the_results": {"doubts": ["The lone adatom is only metastable. A separate search found one that stretches or opens a bond of the surface, and is more strongly bound by 0.67 eV in PBEsol (38% of its binding), 0.83 eV in rev-vdW-DF2 (51% of its binding) and 0.75 eV in r²SCAN+rVV10 (48% of its binding).", "With 2 Sn a reacted structure lies lower in r²SCAN+rVV10, so the intact ones that the energies use are only metastable.", "The program questioned the state or energy of the free atom in PBEsol (fractionally_occupied_shell) and the free atom in rev-vdW-DF2 (fractionally_occupied_shell)."]}, "run_times": ["relaxations with a learned potential, and not DFT, 5 runs (73 to 74 atoms): 1 to 5 s each on one shared H100.", "search for a cluster's structures on the learned potential PET-MAD-S v1.6.0, 2 runs (73 to 74 atoms): 133 to 348 s each on 8 vCPUs (AMD EPYC).", "search for a cluster's structures on the learned potential PET-OMat-S v1.0.0, 2 runs (73 to 74 atoms): 105 to 272 s each on 8 vCPUs (AMD EPYC).", "r²SCAN+rVV10 points of a first look at a cluster, in the DFT code, 8 runs (73 to 74 atoms): 84 to 477 s each on 8 vCPUs (AMD EPYC, AMD EPYC 9755, Intel Xeon).", "r²SCAN+rVV10 points of a first look at a cluster (first steps chosen on PET-MAD-S v1.6.0, corrected to them), in the DFT code, 4 runs (73 to 74 atoms): 111 to 190 s each on 8 vCPUs (AMD EPYC 9755, Intel Xeon).", "r²SCAN+rVV10 points of a first look at a cluster (first steps chosen on PET-OMat-S v1.0.0, corrected to them), in the DFT code, 9 runs (73 to 74 atoms): 89 to 455 s each on 8 vCPUs (AMD EPYC 9755, Intel Xeon).", "r²SCAN+rVV10 points that relax a cluster, in the DFT code, 3 runs (73 to 74 atoms): 59 to 378 s each on 8 vCPUs (AMD EPYC, Intel Xeon).", "r²SCAN+rVV10 points that relax a cluster (first steps chosen on PET-OMat-S v1.0.0, corrected to them), in the DFT code, 5 runs (73 to 74 atoms): 44 to 219 s each on 8 vCPUs (AMD EPYC, Intel Xeon).", "r²SCAN+rVV10 points that relax a cluster, with the search for lower states (first steps chosen on PET-OMat-S v1.0.0, corrected to them), in the DFT code, 3 runs (73 to 74 atoms): 195 to 793 s each on 16 vCPUs (AMD EPYC, Intel Xeon 6975P-C).", "r²SCAN+rVV10 points that relax a cluster, with the search for lower states, in the DFT code (74 atoms): 481 s on 16 vCPUs (Intel Xeon).", "PBEsol points that relax a cluster, with the search for lower states, in the DFT code (74 atoms): 141 s on 16 vCPUs (Intel Xeon).", "rev-vdW-DF2 points that relax a cluster, with the search for lower states, in the DFT code (74 atoms): 168 s on 16 vCPUs (Intel Xeon).", "HSE06+D3(BJ) single point of a cluster on its slab, with the search for lower states, in the DFT code, 2 runs (73 to 74 atoms): 400 to 642 s each on 32 vCPUs (AMD EPYC, AMD EPYC 9755).", "r²SCAN+rVV10 single points of a cluster lifted off its slab, with the search for lower states, in the DFT code (2 atoms): 69 s on 8 vCPUs (AMD EPYC 9755).", "r²SCAN+rVV10 relaxation of a clean slab (72 atoms): 62 s on 16 vCPUs (AMD EPYC).", "test of whether clusters break a slab's bonds, on the learned potential PET-MAD-S v1.6.0 (76 atoms): 130 s on 4 vCPUs (AMD EPYC).", "test of whether clusters break a slab's bonds, on the learned potential PET-OMat-S v1.0.0 (76 atoms): 107 s on 4 vCPUs (AMD EPYC).", "drawing of a cluster's random starts, 14 runs (73 to 78 atoms): 3 to 4 s each on 4 vCPUs (AMD EPYC, Intel Xeon).", "r²SCAN+rVV10 points that relax a cluster (first steps chosen on PET-MAD-S v1.6.0, corrected to them), in the DFT code (73 atoms): 396 s on 8 vCPUs (Intel Xeon).", "r²SCAN+rVV10 points that relax a cluster, with the search for lower states (first steps chosen on PET-MAD-S v1.6.0, corrected to them), in the DFT code (73 atoms): 420 s on 16 vCPUs (Intel Xeon).", "PBEsol relaxation of a clean slab, 2 runs (72 atoms): 11 to 63 s each on 16 vCPUs (AMD EPYC).", "PBEsol points that relax a cluster, with the search for lower states (first steps chosen on PET-MAD-S v1.6.0, corrected to them), in the DFT code (73 atoms): 155 s on 16 vCPUs (AMD EPYC).", "rev-vdW-DF2 relaxation of a clean slab, 2 runs (72 atoms): 18 to 55 s each on 16 vCPUs (AMD EPYC).", "rev-vdW-DF2 points that relax a cluster, with the search for lower states (first steps chosen on PET-MAD-S v1.6.0, corrected to them), in the DFT code (73 atoms): 143 s on 16 vCPUs (AMD EPYC).", "r²SCAN+rVV10 single point of a clean slab, with the search for lower states, in the DFT code (72 atoms): 60 s on 16 vCPUs (AMD EPYC).", "r²SCAN+rVV10 states of a free atom in the DFT code (1 atoms): 259 s on 8 vCPUs (AMD EPYC).", "r²SCAN+rVV10 single point of a clean slab, for its band edges, in the DFT code (72 atoms): 10 s on one H200.", "PBEsol single point of a clean slab, with the search for lower states, in the DFT code (72 atoms): 51 s on 16 vCPUs (AMD EPYC).", "PBEsol states of a free atom in the DFT code (1 atoms): 78 s on 8 vCPUs (AMD EPYC).", "rev-vdW-DF2 single point of a clean slab, with the search for lower states, in the DFT code (72 atoms): 53 s on 16 vCPUs (AMD EPYC).", "rev-vdW-DF2 states of a free atom in the DFT code (1 atoms): 86 s on 8 vCPUs (AMD EPYC).", "HSE06+D3(BJ) single point of a clean slab, with the search for lower states, in the DFT code (72 atoms): 27 s on one H200.", "HSE06+D3(BJ) states of a free atom in the DFT code (1 atoms): 126 s on 8 vCPUs (AMD EPYC).", "HSE06+D3(BJ) single point of a clean slab, for its band edges, in the DFT code (72 atoms): 11 s on one H100."]}